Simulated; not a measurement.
{"reaction": "RhF6 + HCOOH → Rh(HCOO)F5 + HF", "what": "Protolysis in the gas: the HCOO of HCOOH takes the place of F on Rh, and that leaves with its H.", "abbreviations": {"HCOO": "formate"}, "about": "One reaction of two uncharged molecules in the gas. The first is a precursor for atomic layer or chemical vapour deposition, a fragment of one or the product of its earlier exchanges, and the other a co-reactant, etchant, by-product or radical that it may meet. Such reactions run where doses overlap, and are only analogues of those on a surface. The reaction was listed by rule, so the same pair may react faster in another way, and its molecules may never have been made. Each is taken as a monomer, though some, such as BH3 and many of Al's, dimerise. Formulas show which atoms are joined, and no multiple bonds.", "method": {"program": "PySCF 2.15.1, in Gaussian basis sets with density fitting. Elements beyond Kr have scalar-relativistic core potentials, and lighter ones no relativity.", "search": "The learned potential OrbMol-v2 searched each molecule's shapes, conformers and spins. It sought the path from random guesses with the bonds half made, and by drawing the free molecules together, and followed each saddle down on both sides. Isomers of one complex are taken to interconvert freely.", "structures": "The lowest few forms of each molecule and the lowest path's saddles were relaxed in ωB97X-D3(BJ), in def2-TZVP with def2-SVP on C and H. So were that path's intermediates, and the reactants' complex and the deepest one where the potential binds them by over 34 kJ/mol, in one whole spin. That functional also gave the harmonic vibrations (by finite differences), the dipoles, the Mayer bond orders and the Hirshfeld charges, whose free atoms are spherical, spin-restricted Hartree–Fock ones.", "energies": "Single points on those structures in def2-TZVPD, with no counterpoise correction. ωB97M-V is the main method, and each molecule has the spin that is lowest in it. Open shells are unrestricted, and so is a singlet saddle, pair's complex or molecule with a partly filled d shell, where ωB97X-D3(BJ) finds that lower. Those states were tested for stability only in that functional, from which the others start. The d⁰ molecules of Cr, Ru and Os were tested too, unless a doubt says otherwise, but are taken as open shells only where all four functionals prefer that by 8 kJ/mol or more, since exact exchange favours it. Other singlet molecules are restricted and untested. r²SCAN has no exact exchange, and usually puts barriers too low. Spin–orbit coupling is left out, but for the levels of free O, OH and halogen atoms, which are from separate first-order PBE0 runs in our DFT code.", "CCSD(T)": "On restricted Hartree–Fock orbitals with a frozen core, in def2-TZVPP, plus MP2's change on going to def2-QZVPP. It isn't extrapolated to a complete basis. Transition metals' outer s and p shells, and the d shells of Ga to Br and In to I, are correlated in these valence bases with no counterpoise correction, which overbinds their saddles and complexes (by up to 26 kJ/mol, or 39%, in a few tests in MP2).", "thermal_terms": "Ideal gases at 1 bar, of rigid rotors with unscaled harmonic vibrations, each in one conformer. The entropy of modes under about 100 cm⁻¹ is damped by Grimme's formula. All the methods share these terms.", "rates": "Transition-state theory from the free reactants over each saddle, with Eckart's tunnelling. That is in series with their meeting, as hard spheres 5 Å across, and with the products' parting, by detailed balance with such a meeting (or for a single product, with its falling apart at kT/h). They're forward rates, in the limit of high pressure, with any complex in a steady state. An error of 10 kJ/mol changes one eightfold at 300 °C. The shared entropies' error can be tenfold too, and isn't in the spread."}, "known_errors": ["Against measurements on small molecules, ωB97M-V missed three of our five marks. Its reaction enthalpies are off by 7 kJ/mol on average (8%) in 27 cases with no transition metal, which passed, and by 20 (24%) in 14 with one, which missed. Its 16 rates of abstraction are off threefold on average, which passed. Its 12 other rates are off twentyfold, and their changes between like cases by 106%, which missed. The worst are its only two of transition metals: Ti(NMe2)4 with NH3 is ten million times too slow, for no known reason, and Fe(CO)4 with H2, which changes spin, 20,000 times too fast. Its 20 activation energies are off by 7 kJ/mol (42%), which missed. In that order CCSD(T), which lacks that Ti case, is off by 6%, 16%, elevenfold, eightfold and 21%. Four more cases have no calculated rate. Nearly all the rates are of silanes and germanes, and none is of Mo, W, Ru, Rh or Ir, nor of an exchange between centres, a silylation, an addition to an oxo or a transfer of O.", "In 47 random cases with a rate, most of them small, a separate search from other random starts gave one over ten times higher in 1 (2%), by 300,000 times, and over ten times lower in 2.", "DFT refines only the potential's lowest saddle for a stage, unless that fails. "], "molecules": {"RhF6": {"spin": "quartet", "reacting_bonds": ["Rh–F 1.81 Å, order 0.90"], "charges_e": ["Rh +1.05"], "dipole_D": 0.0, "symmetry_number": 24}, "HCOOH": {"spin": "singlet", "reacting_bonds": ["H–O 0.97 Å, order 0.95"], "dipole_D": 1.52, "symmetry_number": 1}, "Rh(HCOO)F5": {"spin": "quartet", "reacting_bonds": ["Rh–O 2.04 Å, order 0.51; summed over that group's 2 donor atoms, 0.54"], "charges_e": ["Rh +0.89"], "dipole_D": 6.08, "symmetry_number": 1}, "HF": {"spin": "singlet", "reacting_bonds": ["H–F 0.93 Å, order 0.97"], "dipole_D": 1.9, "symmetry_number": 1}}, "reaction_enthalpy_at_298_K_kJ_mol": {"ωB97M-V": -89.4, "PW6B95-D3(BJ)": -73.9, "PBE0-D3(BJ)": -62.5, "r²SCAN-D4": -23.4, "CCSD(T)": -64.5, "range": "66.0 kJ/mol, 105% of their mean size", "signs": "agree"}, "of_which_zero_point_kJ_mol": -10.7, "reaction_entropy_at_298_K_J_mol_K": -3.4, "ωB97M-V_reaction_free_energy_at_1_bar_kJ_mol": {"100 °C": -88.0, "200 °C": -87.6, "300 °C": -87.5, "400 °C": -87.4}, "paths": [{"whole_spin": "quartet", "tries": 192, "path": "The lowest that one search found. A lower one may exist.", "another_search": "Those tries were in two searches, and the other's path is 8.9 powers of ten slower at 300 °C in ωB97M-V.", "stages": [{"no_saddle_in_DFT": "The potential has one between the reactants' complex and an intermediate that of the reacting bonds has only the old Rh–F and the new H–F. DFT converged one from it, but its descents didn't reach those minima.", "electronic_energy_of_the_potentials_saddle_over_the_free_reactants_kJ_mol": {"ωB97M-V": -85.4, "PW6B95-D3(BJ)": -66.6, "PBE0-D3(BJ)": -57.1, "r²SCAN-D4": -25.2, "range": "60.2 kJ/mol, 103% of their mean size", "signs": "agree"}}, {"saddle_between": "an intermediate that of the reacting bonds has only the old Rh–F and the new H–F and the products' complex, by descents in DFT", "imaginary_mode_cm-1": "114i", "enthalpy_over_the_free_reactants_at_298_K_kJ_mol": {"ωB97M-V": -18.2, "PW6B95-D3(BJ)": 2.1, "PBE0-D3(BJ)": 19.6, "r²SCAN-D4": 67.4, "range": "85.6 kJ/mol, 319% of their mean size", "signs": "differ"}, "of_which_zero_point_kJ_mol": -10.6, "entropy_at_298_K_J_mol_K": -110.5, "parting": ["Rh–F 2.49 Å, order 0.25", "H–O 5.41 Å, order 0.00"], "forming": ["Rh–O 2.84 Å, order 0.12", "H–F 0.95 Å, order 0.89"], "charge_on_the_first_reactants_atoms_e": -0.24, "spin_on_them": 2.03, "structure_Å": "Rh 0.00 0.00 0.00; F 0.11 1.74 0.45; F -0.38 -0.59 1.65; F -0.58 1.06 -2.18; F 1.79 -0.22 0.43; F -0.07 -1.61 -0.79; F -1.85 0.22 -0.31; O 1.80 0.13 -2.20; C 2.99 0.04 -2.11; H 3.68 0.03 -3.01; O 3.79 -0.06 -1.10; H -1.46 0.98 -1.85"}], "lowest_complexes_found": [{"what": "the products' complex", "enthalpy_over_the_free_reactants_at_298_K_kJ_mol": {"ωB97M-V": -128.5, "PW6B95-D3(BJ)": -103.6, "PBE0-D3(BJ)": -93.2, "signs": "agree"}, "entropy_at_298_K_J_mol_K": -122.8, "parting": ["Rh–F 3.59 Å, order 0.00", "H–O 2.83 Å, order 0.00"], "forming": ["Rh–O 2.06 Å, order 0.48", "H–F 0.95 Å, order 0.88"], "charge_on_the_first_reactants_atoms_e": -0.39, "spin_on_them": 2.0}, {"what": "the reactants' complex", "enthalpy_over_the_free_reactants_at_298_K_kJ_mol": {"ωB97M-V": -100.5, "PW6B95-D3(BJ)": -77.3, "PBE0-D3(BJ)": -70.2, "r²SCAN-D4": -27.0, "range": "73.5 kJ/mol, 107% of their mean size", "signs": "agree"}, "entropy_at_298_K_J_mol_K": -124.9, "parting": ["Rh–F 2.04 Å, order 0.40", "H–O 1.31 Å, order 0.36"], "forming": ["Rh–O 3.66 Å, order 0.00", "H–F 1.06 Å, order 0.65"], "charge_on_the_first_reactants_atoms_e": -0.39, "spin_on_them": 2.07}]}], "rates": {"°C": [100, 200, 300, 400], "log10_rate_constant_cm3_per_molecule_and_s": {"ωB97M-V": [-9.9, -10.2, -10.4, -10.6], "PW6B95-D3(BJ)": [-12.6, -12.4, -12.3, -12.1], "PBE0-D3(BJ)": [-15.0, -14.3, -13.9, -13.5], "r²SCAN-D4": [-21.7, -19.6, -18.2, -17.2], "range": [11.8, 9.4, 7.8, 6.6]}, "ωB97M-V_log10_chance_per_collision": [-0.5, -0.8, -1.1, -1.2], "ωB97M-V_limited_at_300_°C_by": "a saddle", "ωB97M-V_tunnelling_factor_at_the_highest_saddle": [1.0, 1.0, 1.0, 1.0]}, "doubts": ["Some of these results are doubtful; see the notes after them."], "notes_on_the_results": {"doubts": ["In ωB97X-D3(BJ) Rh(HCOO)F5 has a doublet form at least 398 kJ/mol lower, in which one C–H bond has parted and a new F–H bond has formed, so it may not last.", "A stage of the quartet path has no saddle in DFT, and its rate takes that stage to be no bottleneck.", "Its highest saddle lies below the free reactants in electronic energy, where transition-state theory overstates the rate. No barrier was sought on the way into the complex before it."]}, "run_times": ["search over shapes, conformers and spins, with the learned potential OrbMol-v2, 4 runs (2 to 10 atoms): 12 to 58 s each on 4 vCPUs (AMD EPYC, Intel Xeon).", "ωB97X-D3(BJ) relaxations and vibrations, and single points in four functionals, in PySCF (7 atoms): 8,030 s on 16 vCPUs (AMD EPYC).", "ωB97X-D3(BJ) relaxations and vibrations, and single points in four functionals, in PySCF, 2 runs (2 to 5 atoms): 10 to 63 s each on 4 vCPUs (AMD EPYC).", "ωB97X-D3(BJ) relaxations and vibrations, and single points in four functionals, in PySCF (10 atoms): 5,284 s on 8 vCPUs (AMD EPYC).", "search for a reaction's path, with the learned potential OrbMol-v2, 2 runs (12 atoms): 270 to 317 s each on 16 vCPUs (AMD EPYC, Intel Xeon).", "ωB97X-D3(BJ) saddle search and vibrations, and single points in four functionals, in PySCF, 5 runs (12 atoms): 3,807 to 14,207 s each on 16 vCPUs (AMD EPYC).", "ωB97X-D3(BJ) relaxation of a complex, its vibrations, and single points in four functionals, in PySCF, 5 runs (12 atoms): 2,201 to 3,884 s each on 16 vCPUs (AMD EPYC, Intel Xeon).", "ωB97X-D3(BJ) relaxation of a complex, in PySCF (12 atoms): 3,075 s on 16 vCPUs (Intel Xeon).", "CCSD(T) in a triple-zeta basis, and MP2 in that and a quadruple-zeta one, in PySCF (7 atoms): 4,445 s on 16 vCPUs (AMD EPYC).", "CCSD(T) in a triple-zeta basis, and MP2 in that and a quadruple-zeta one, in PySCF, 2 runs (2 to 5 atoms): 4 to 26 s each on 4 vCPUs (AMD EPYC).", "CCSD(T) in a triple-zeta basis, and MP2 in that and a quadruple-zeta one, in PySCF (10 atoms): 14,243 s on 32 vCPUs (AMD EPYC)."]}